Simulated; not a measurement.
{"series": "Core-level shifts of the host's atoms around a guest on a site of C next to S on a site of C in diamond", "what_changes": "the guest and the charge, and with them at times the shape or the kind of site", "about": "These values are gathered from the members' own records, and the series may have further members that aren't given here. A pair of members is compared in the methods that have both. The methods disagree on it if two put it in opposite orders, each by more than any stated margin, and it's otherwise too close to tell if one is within that margin. Signs are counted likewise. A percentage is null where the mean size is within the margin. Agreement between methods doesn't show that they're right.", "quantities": [{"quantity": "the C 1s shift of the defect's own C, or else of the one whose bonds it changes most, or if our count of bonds finds none, of the one within 5.5 Å that has the largest initial-state shift, against its own site in the perfect crystal (or, if it's on none, the mean of the sites), in eV", "methods_and_checks": ["Each is a ΔSCF shift in VASP, with a whole core hole, on r²SCAN's structure in a cell of 216 sites, and is positive for a higher binding energy. A small v is a vacancy. This method missed its lab check: r²SCAN's shifts of hosts' atoms were a mean 56% off those measured for the same bonds at surfaces, at interfaces and in films, mostly too large at charged defects and too small at neutral ones, and its shifts of guests were 89% off. That of Si–H in silicon had the wrong sign, and no metal's line was checked. With one k-point, atoms that should be alike beside a deep defect in silicon can differ in their places and shifts, and the most shifted of them is the one given. This host has shown the same error."], "members": [{"member": "Al_C–S_C(+1)", "note": "The C is on or near a site of its own, 1.7 Å from the nearest part of the defect, and has 3 C at 1.52 to 1.54 Å and 1 S at 1.70 Å. Another C's initial-state shift in r²SCAN is the other way, -1.26 eV against this one's +1.70.", "r²SCAN": 1.49, "HSE06": 1.57, "PBEsol": 1.44}, {"member": "Al_C–S_C(-1)", "note": "The C is on or near a site of its own, 1.7 Å from the nearest part of the defect, and has 3 C at 1.51 Å and 1 Al at 1.74 Å.", "r²SCAN": -2.97, "HSE06": -3.05, "PBEsol": -2.87}, {"member": "B_C–S_C(+1)", "note": "The C is on or near a site of its own, 1.7 Å from the nearest part of the defect, and has 3 C at 1.53 to 1.54 Å and 1 S at 1.70 Å.", "r²SCAN": 1.81, "HSE06": 1.87, "PBEsol": 1.78}, {"member": "B_C–S_C(-1)", "note": "The C is on or near a site of its own, 1.5 Å from the nearest part of the defect, and has 3 C at 1.53 to 1.54 Å and 1 B at 1.55 Å.", "r²SCAN": -1.98, "HSE06": -2.02, "PBEsol": -1.92}, {"member": "Be_C–S_C(0)", "note": "The C is on or near a site of its own, 1.6 Å from the nearest part of the defect, and has 3 C at 1.51 to 1.52 Å and 1 Be at 1.61 Å.", "r²SCAN": -2.24, "HSE06": -2.29, "PBEsol": -2.13}, {"member": "Mg_C–S_C(-2)", "note": "The C is on or near a site of its own, 1.8 Å from the nearest part of the defect, and has 2 C at 1.42 Å, 1 Mg at 1.81 Å and 1 S at 1.83 Å.", "r²SCAN": -6.24, "HSE06": -6.42, "PBEsol": -6.0}, {"member": "Mg_C–S_C(0)", "note": "The C is on or near a site of its own, 1.8 Å from the nearest part of the defect, and has 3 C at 1.47 to 1.55 Å and 1 Mg at 1.80 Å.", "r²SCAN": -2.85, "HSE06": -2.94, "PBEsol": -2.7}, {"member": "N_C–S_C(+1)", "note": "The C is on or near a site of its own, 1.7 Å from the nearest part of the defect, and has 3 C at 1.51 to 1.54 Å and 1 S at 1.68 Å.", "r²SCAN": 1.5, "HSE06": 1.52, "PBEsol": 1.48}, {"member": "O_C–S_C(+2)", "note": "The C is on or near a site of its own, 1.5 Å from the nearest part of the defect, and has 3 C at 1.51 to 1.54 Å and 1 O at 1.52 Å.", "r²SCAN": 3.52, "HSE06": 3.7, "PBEsol": 3.42}, {"member": "S_C–S_C(+2)", "note": "The C is on or near a site of its own, 1.7 Å from the nearest part of the defect, and has 3 C at 1.52 to 1.54 Å and 1 S at 1.68 Å.", "r²SCAN": 2.47, "HSE06": 2.5, "PBEsol": 2.43}, {"member": "S_C–S_C(-2)", "note": "The C is on or near a site of its own, 1.5 Å from the nearest part of the defect, and has 2 C at 1.44 to 1.47 Å and 2 S at 1.67 to 1.94 Å.", "r²SCAN": -4.45, "HSE06": -4.57, "PBEsol": -4.32}, {"member": "S_C–S_C(0)", "note": "The C is on or near a site of its own, 1.7 Å from the nearest part of the defect, and has 3 C at 1.48 to 1.54 Å and 1 S at 1.72 Å.", "r²SCAN": -0.99, "HSE06": -1.07, "PBEsol": -0.94}], "agreement": {"margin": 0.1, "all methods": {"on_each_member's_sign": {"agree": 12, "disagree": 0}, "on_each_pair's_order": {"agree": 65, "disagree": 0, "too_close_to_tell": 1}}, "HSE06 against r²SCAN": {"on_each_member's_sign": {"agree": 12, "disagree": 0}, "on_each_pair's_order": {"agree": 65, "disagree": 0, "too_close_to_tell": 1}, "mean_difference": -0.0225, "mean_absolute_difference_as_percent_of_the_mean_size": 3.1, "mean_absolute_difference_in_changes_between_members_as_percent_of_their_mean_size": 3.2}, "PBEsol against r²SCAN": {"on_each_member's_sign": {"agree": 12, "disagree": 0}, "on_each_pair's_order": {"agree": 65, "disagree": 0, "too_close_to_tell": 1}, "mean_difference": 0.05, "mean_absolute_difference_as_percent_of_the_mean_size": 3.3, "mean_absolute_difference_in_changes_between_members_as_percent_of_their_mean_size": 3.3}}}]}